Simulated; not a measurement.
{"material": "Pm-3m PrCd(110) on R3m BaTiO₃(11-20)", "family": "metals on semiconductors and insulators", "design": {"substrate": "BaTiO3 R3m", "film": "PrCd", "fit": 1}, "method": "One abrupt interface between two stoichiometric slabs in vacuum, at 0 K, with the film strained to the substrate. Indices are on the axes of each space group's standard setting. Each crystal was relaxed beforehand in r²SCAN+rVV10 in VASP. The learned potential PET-MAD ranked its faces and endings, and with D3 chose the arrangement, and but for magnetic metals and some other magnets set the film's thinning and inner displacements and each slab's far face, which DFT holds as they are. r²SCAN+rVV10 in our DFT code (PAW, 480 eV, dipole correction) relaxed up to 6 Å on each side of the interface, and the same atoms of each slab alone, for up to three pairs of endings. The values are those of the pair with the highest work of separation less the cost of its two cuts, which is the potential's less what the bare slabs gain in DFT. Band edges are those of the unstrained bulk crystals in HSE06, plus any spin–orbit shift from r²SCAN in VASP, lined up by the atoms' potentials in each slab's middle, and followed to the interface along any field there.", "check_against_measurements": {"summary": "The barriers were compared with published measurements on 249 pairs, whatever face was measured and with a pair's two barriers related by its measured gap, and were 0.45 eV off for electrons and 0.53 for holes (root mean square), with the largest misses on wide gaps. Their differences between two substrates under one metal beat predicting none, though for electrons only narrowly without the gaps of over 5 eV, but those between two metals on one substrate didn't: they were 0.44 eV off against 0.38, though 70% of those measured at 0.2 eV or more had the right sign. The works were compared with those of 62 pairs, mostly from liquid drops on ceramics or glass and then raised by 28% (the median by which the solid metals' calculated surface energies exceed their liquids' measured surface tensions), and were 0.76 J/m² too high on average, most of all on nitrides, SiC and diamond, and their differences were worse than predicting none (1.04 against 0.54 J/m²). The dipole is unchecked. Where two metals' barriers were calculated to differ by 0.65 eV or more, the measured difference was typically a third of that, so a ranking of metals is the calculation's, and may not hold in real contacts. The 25 electron barriers that were calculated at 0.6 eV or less, with 1.5 eV or more for holes, were 0.5 eV too low on average. About a fifth of the library was added after this comparison: most of its magnets, ordered alloys and semimetals, every crystal of over 24 atoms, and those with Pr, Nd or a noble gas. Eleven electron barriers with those metals, seven of them Cr's, were then 0.77 eV off, or 0.43 without Cr on BN, which was 2.2 eV too low. Three more were stopped unfinished.", "properties": {"electron barrier": {"bar": "missed, with an error in a change of substrate of 0.63 eV, against a bar of 0.40 and 1.31 for predicting no change", "least_change_taken_as_resolved": "0.65 eV"}, "hole barrier": {"bar": "missed, with an error in a change of substrate of 0.80 eV, against a bar of 0.40 and 1.71 for predicting no change", "least_change_taken_as_resolved": "0.8 eV"}}, "failed": {"a barrier's change between two metals on one substrate": "an error of 0.44 eV, against a bar of 0.40 and 0.38 for predicting no change", "work of separation": "an error in a change of 1.04 J/m², against a bar of 0.45 and 0.54 for predicting no change"}}, "known_limit": "Against measurements of liquid metals on crystals with a gap, this method's works of separation did worse than predicting no change. They are those of ideal, clean faces, and can be many times the measured ones, above all on diamond, SiC and nitrides.", "warnings": ["The 4f electrons of Pr are held in the core, as for a trivalent atom, by pslibrary's PAW files with an added f projector that was set by agreement with VASP.", "Nothing tests how far the two crystals would react in time, or whether this interface could be grown. Other faces, endings or oxygen contents can give very different values."], "caution": "Some of these results are doubtful; see the notes after them.", "substrate": {"formula": "BaTiO3", "space_group": "R3m", "lattice_lengths_A": [5.654, 5.654, 6.944], "face": "(11-20)", "cells_in_the_ending": 1, "outer_planes_before_relaxing": "O, BaTiO at 1.4 Å, O₂ at 2.8 Å (the cut goes through a plane of O₂, and leaves it partly filled, with O)", "on_the_relaxed_bare_face": "each element's outermost atom lies at a depth of 0.0 Å for O, 1.0 Å for Ba and 1.2 Å for Ti", "hse06_gap_eV": 3.67, "r2scan_rvv10_gap_without_spin_orbit_coupling_eV": 2.6, "spin_orbit_coupling_included": true, "bare_ionisation_energy_eV": 7.01, "bare_electron_affinity_eV": 3.35}, "film": {"formula": "PrCd", "space_group": "Pm-3m", "lattice_lengths_A": [3.85, 3.85, 3.85], "face": "(110)", "cells_in_the_ending": 1, "outer_planes_before_relaxing": "PrCd, PrCd at 2.7 Å", "on_the_relaxed_bare_face": "each element's outermost atom lies at a depth of 0.0 Å for Cd and 0.1 Å for Pr", "note": "The lattice lengths are the unstrained crystal's, and the bare levels the strained film's.", "bare_work_function_eV": 3.38}, "fit": "1 cell of PrCd(110) on 1 of BaTiO₃(11-20), with [001] along [1-10-1], in 22.7 Å² and 45 atoms; the film is strained by +4.2% and +3.9% in the plane and −4.0% along its normal", "values": {"electron_barrier_eV": 0.22, "hole_barrier_eV": 3.45, "work_of_separation_J_per_m2": 2.22, "shortest_distance_across_A": 2.4, "interface_dipole_eV": -0.18}, "standard_errors": {"electron_barrier_eV": 0.2, "hole_barrier_eV": 0.2, "interface_dipole_eV": 0.2}, "definitions": {"electron_barrier_eV": "The substrate's conduction edge less the Fermi level.", "hole_barrier_eV": "The Fermi level less the substrate's valence edge.", "work_of_separation_J_per_m2": "The energy to part the interface into two relaxed slabs, with the film still strained.", "shortest_distance_across_A": "The shortest distance between an atom of the substrate and one of the film.", "interface_dipole_eV": "How far joining raises the film's levels against the substrate's, from where a common vacuum level puts them.", "standard_errors": "Rough allowances for tied endings, a field in a slab, charge in r²SCAN's bands or a semimetal's gap on the k-mesh. They aren't statistical, and leave out the method's own error."}, "search": ["the learned potential PET-MAD, with D3's dispersion, relaxed 32 placings, and has a work of separation of 2.40 J/m² for this one", "BaTiO₃ ends, before relaxing and in one cell of its face, in O, BaTiO at 1.4 Å, O₂ at 2.8 Å (the cut goes through a plane of O₂, and leaves it partly filled, with O)", "PrCd ends, before relaxing and in one cell of its face, in PrCd, PrCd at 2.7 Å", "the potential has no spin, and was given La in place of Pr"], "other_endings": [], "bonding": "shortest distance across 2.40 Å (Pr–O, the film's atom first); contacts within 1.17 times their covalent radii and 0.7 Å of both atoms' shortest: Pr–O 13.2 per nm² at 2.40–2.52 Å", "structure": {"cell_A": [[4.002, 0.0, 0.0], [0.015, 5.664, 0.0], [0.0, 0.0, 44.8]], "symbols": "O Ba Ti O O O Ba Ti O O O Ba Ti O O O Ba Ti O O O Ba Ti O O O Ba Ti O O O Ba Ti O O Pr Cd Pr Cd Pr Cd Pr Cd Pr Cd", "substrate_atoms": 35, "positions_from_the_learned_potential_A": [[1.98, 4.23, 6.55], [4.0, 5.64, 7.59], [2.0, 3.03, 7.81], [3.96, 2.67, 7.73], [1.97, 4.16, 9.22], [1.96, 1.24, 9.07], [4.01, 2.82, 10.58], [2.06, 0.08, 10.53], [3.94, 5.61, 10.53], [1.96, 1.34, 11.95], [1.97, 4.17, 11.98], [4.01, 5.66, 13.38], [2.05, 2.89, 13.38], [3.94, 2.77, 13.38], [1.97, 4.17, 14.78], [1.96, 1.34, 14.81], [4.01, 2.83, 16.21], [2.04, 0.05, 16.21], [3.95, 5.6, 16.21], [1.96, 1.34, 17.6], [1.97, 4.17, 17.64], [4.01, 5.66, 19.03], [2.05, 2.89, 19.03], [3.94, 2.77, 19.03], [1.99, 4.2, 20.48], [1.98, 1.37, 20.53], [3.99, 2.79, 21.82], [1.99, 5.66, 21.82], [4.0, 5.61, 21.92], [1.99, 1.3, 23.41], [2.0, 4.17, 23.34], [4.0, 5.61, 24.65], [1.99, 2.83, 24.59], [3.99, 2.7, 24.83], [1.99, 3.9, 26.21], [4.0, 2.86, 38.25], [1.99, 0.03, 38.17], [3.99, 0.03, 35.55], [2.0, 2.87, 35.67], [4.0, 2.87, 32.9], [1.99, 0.04, 32.9], [3.98, 0.51, 30.35], [2.0, 3.44, 30.19], [3.99, 3.17, 27.32], [1.98, 0.44, 27.8]], "relaxed_positions_A": [[1.98, 4.23, 6.55], [4.0, 5.64, 7.59], [2.0, 3.03, 7.81], [3.96, 2.67, 7.73], [1.97, 4.16, 9.22], [1.96, 1.24, 9.07], [4.01, 2.82, 10.58], [2.06, 0.08, 10.53], [3.94, 5.61, 10.53], [1.96, 1.34, 11.95], [1.97, 4.17, 11.98], [4.01, 5.66, 13.38], [2.05, 2.89, 13.38], [3.94, 2.77, 13.38], [1.97, 4.17, 14.78], [1.96, 1.34, 14.81], [4.01, 2.83, 16.21], [2.04, 0.05, 16.21], [3.95, 5.6, 16.21], [1.96, 1.34, 17.6], [1.97, 4.17, 17.64], [4.01, 5.66, 19.03], [2.05, 2.89, 19.03], [3.94, 2.77, 19.03], [1.99, 4.21, 20.48], [1.98, 1.38, 20.53], [3.99, 2.8, 21.82], [1.99, 5.66, 21.81], [3.99, 5.61, 21.92], [1.98, 1.31, 23.41], [1.99, 4.16, 23.34], [4.0, 5.63, 24.65], [1.99, 2.83, 24.6], [3.99, 2.7, 24.85], [1.99, 3.87, 26.23], [3.99, 3.13, 38.26], [1.99, 0.3, 38.18], [3.98, 0.3, 35.57], [1.99, 3.14, 35.69], [3.99, 3.13, 32.92], [1.98, 0.3, 32.92], [3.98, 0.47, 30.32], [1.99, 3.4, 30.18], [3.99, 3.13, 27.33], [1.98, 0.41, 27.79]], "largest_force_eV_per_A": 0.016}, "notes_on_the_results": {"warnings": ["BaTiO₃'s bare levels, and so the dipole, are those of its partly filled plane, and may be far from a real surface's. So may the line-up, where the crystals hardly bond.", "The Fermi level has reached r²SCAN's own conduction band, whose carriers hold it back, so the barriers are less sure. The edges are read just behind the relaxed atoms."]}, "run_times": ["structure search with the learned potential PET-MAD and D3 (45 atoms): 176 s on 16 vCPUs (AMD EPYC).", "r²SCAN+rVV10 potentials and edges of a bulk crystal in our DFT code (5 atoms): 8 s on 16 vCPUs (Intel Xeon).", "HSE06 band edges of a bulk crystal in our DFT code (5 atoms): 6 s on 16 vCPUs (AMD EPYC).", "r²SCAN+rVV10 relaxation of a slab in our DFT code, 3 runs (10 to 45 atoms): 37 to 105 s each on 16 vCPUs (AMD EPYC, Intel Xeon).", "r²SCAN+rVV10 single point of a slab in our DFT code, 3 runs (10 to 45 atoms): 27 to 65 s each on 16 vCPUs (AMD EPYC, Intel Xeon)."]}